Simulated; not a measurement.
{"formula": "Pd12Zn3As", "space_group": "P4/mmm", "property": "plasma frequency and Fermi velocity", "method": {"name": "r²SCAN", "program": "The DFT code and BoltzTraP2 26.3.1", "known_error": "In our tests on 28 metals, its plasma frequencies missed the measured ones by 13% in the median and were mostly too high, most of all in the magnets Fe and FeSn, at 1.7 and 2.6 times the measured."}, "notes": ["BoltzTraP2 interpolated the bands from 10710 irreducible k-points. The sums over the Fermi surface are at 300 K, without spin–orbit coupling. The plasma frequency is Drude's, unscreened. All electrons are taken to have one mean free path λ, which isn't calculated. Correlations that make electrons heavier are left out."], "values": {"plasma_frequency_eV": 3.83, "rms_fermi_velocity_1e5_m_per_s": 3.08, "resistivity_times_mean_free_path_1e-16_ohm_m2": 12.6, "lowest_plasma_frequency_eV": 3.06, "highest_plasma_frequency_eV": 4.16, "resistivity_times_mean_free_path_along_best_axis_1e-16_ohm_m2": 10.6, "resistivity_times_mean_free_path_along_worst_axis_1e-16_ohm_m2": 20.1}, "structure": {"cell": {"a": 3.869, "c": 15.672}, "sites": [["Pd", "1a", 0, 0, 0], ["Pd", "1b", 0, 0, 0.5], ["Pd", "2g", 0, 0, 0.2488], ["Pd", "4i", 0, 0.5, 0.1238], ["Pd", "4i", 0, 0.5, 0.3731], ["Zn", "1c", 0.5, 0.5, 0], ["Zn", "2h", 0.5, 0.5, 0.2467], ["As", "1d", 0.5, 0.5, 0.5]], "relaxed_in": "r²SCAN", "starting_structure": "a guess, made by putting other elements into a known structure and scaling its cell"}, "ground_state": {"method": "r²SCAN", "program": "dft", "energy_above_hull_meV_per_atom": 80, "magnetic_order": "none"}, "notes_on_the_results": {"notes": ["The plasma frequency is 4.16 eV in the ab plane and 3.06 along c, with a root mean square of 3.83. On their own k-mesh, these sums have 0.87 states per eV and atom at the Fermi level.", "The resistivity times λ is 10.6 × 10⁻¹⁶ Ω m² in the ab plane and 20.1 along c, with a harmonic mean of 12.6."]}, "run_times": {"this_property": ["r²SCAN single point with band energies, 36 runs (16 atoms, 196 k-points): from 19 s (bands at 44 k-points) to 2.1 min (bands at 630 k-points) on 16 vCPUs, summing to 31 min.", "BoltzTraP2, band interpolation and Boltzmann transport, 5 runs (16 atoms): from 5 s (13 bands, 44 irreducible k-points) to 17 s (13 bands, 1,467 irreducible k-points) on 4 vCPUs (AMD EPYC), summing to 40 s.", "BoltzTraP2, band interpolation and Boltzmann transport, 2 runs (16 atoms, 13 bands): 75 s (3,900 irreducible k-points) and 8.6 min (10,710 irreducible k-points) on 32 vCPUs.", "Together these used 14 vCPU-hours."]}}